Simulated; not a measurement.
{"film": "amorphous In–Hf–Zn oxide (In:Hf:Zn = 3:1:2)", "defect": "one H in an oxygen vacancy", "series": "Single H atoms in oxygen vacancies in amorphous In–Hf–Zn oxide (In:Hf:Zn = 3:1:2), from site to site", "method": "Plane-wave PAW DFT in our DFT code, at the one k-point (¼, ¼, ¼) and at the film's own fixed lattice. r²SCAN found the structures, with the middle of a smooth cutoff at 330 eV in the searches and then at 540 eV. HSE06, DD-PBE0 and HISS are single points at those structures, at 510 eV. DD-PBE0 has 1/ε∞ = 0.251 of exact exchange, by the film's calculated ε∞, and HISS is a double range-separated hybrid. An even number of electrons was relaxed without spin, and then tested for a lower magnetic state in r²SCAN, but in the hybrids only at saddles with a narrow gap. \"HSE06, relaxed\" is no single point, but has each structure converged again in HSE06. At each charge DFT relaxed starting structures about the site, and for a full shell that stayed there a learned potential proposed more. The lowest form at the site was taken, which needn't be the lowest in the cell. Where hops were searched, it then settled, step by step, into any lower minimum that it reaches with its electrons kept, either over less than 0.2 eV or, if that minimum is no hop away, by a way no higher than its lowest hop. Values are for the settled form unless they say otherwise. Only forms with the H on metal were searched, and a hydroxyl beside trapped electrons may lie lower, as one did by 1.1 eV in r²SCAN in a cell of amorphous SnO₂. Further electrons count as the defect's if a metal within 4.2 Å of the H has a good share of them, so their trap may be a new bond beside it. Some starts at −1 moved metals, an O or the H by 1 to 3 Å to make room for one, and how fast such a form arises is unknown. The learned potential followed up only the first round of those starts, and only where that gave a new or lower form. A hop moves an O or H by over 1.5 Å to another site, or changes what an H is bonded to. It keeps any trapped electrons at every minimum and saddle on its way, and in r²SCAN has a barrier back of at least 0.15 eV. Its barrier is r²SCAN's highest saddle over the start, with no zero-point energy or correction for images. Where it has several, those within 0.1 eV of that one were tested too, and some lower ones, as where its prefactor is large. Its rate adds the waiting time over any of them that lengthens the wait by a quarter or more in some method. An untested one may still be the slowest. A rate is along that one way, and counts no time in any minimum but the start. A hop's end may fall further. A single hop may be undone, so these aren't the activation energies of diffusion. Climbing-image nudged elastic bands (NEBs) ran towards the likeliest neighbouring minima. A saddle was sought at each hump, and any that converged was relaxed down both sides, until saddles, or NEBs with no hump, joined the two ends, or a few rounds had run. The lowest hops found are given, with each sort of end in turn. Rates are from harmonic transition-state theory with quantum modes and no thermal expansion, times Skodje and Truhlar's tunnelling factor for a parabolic barrier. A prefactor is one saddle's rate divided by exp(−barrier/kT), so it includes the zero-point energy, which the barrier leaves out. Every method's rate has r²SCAN's prefactor, in which any other mode within 15 cm⁻¹ of zero counts as 15. The modes are the whole cell's, at the lower cutoff. Structures and charges are r²SCAN's. A metal counts as bonded to O and to H within 2.65 and 2.45 Å for In, 2.75 and 2.45 Å for Hf and 2.5 and 2.25 Å for Zn. A bond to O is broken or made if it passes that by 0.15 Å on both sides. Coordinates are in Å from the O, the vacant site, the H or the middle of two H.", "film's_making": "The film is modelled by 6 cubic and periodic cells of 145 atoms, with no surface and no hydrogen of their own. They're fully oxidised (In at +3, Hf at +4, Zn at +2), so no cation dopes them, and they have no carriers. A learned potential cooled each from a melt, at 30 K/ps from 1,900 to 700 K, at no pressure. Its cations began mixed at random, and cells so small can't show whether they would separate. 1 more of this film's cells was dropped for beginning to crystallise. r²SCAN relaxed the cells to zero pressure, though a cube keeps a shear stress, mostly of 1 to 2 GPa, and aged them: it put a vacancy (neutral, and +2) or a proton at each O, or a hydride beside each metal atom, relaxed, undid that and relaxed again, and kept forms that were over 0.04 eV lower with no O–O or metal–metal bond. A wider search can still find lower ones. A sputtered or ALD film isn't made so, and its structure may differ.", "known_errors": "A random sample of defects was repeated, across some tens of amorphous oxides of In or Sn with various other cations. At the same structures, 55 r²SCAN barriers differed in VASP by 0.04 eV (root mean square; 5% of their mean). Against the RPA at the same structures, 227 barriers differed by 14% of their mean in r²SCAN, 8% in HSE06, 7% in DD-PBE0 and 18% in HISS (root mean squares). On average r²SCAN's were 7% lower, and HISS's 7% higher. The following tests are of the same methods in amorphous In–Ga–Zn oxides, and not in this film. At 34 sites r²SCAN's search was repeated with twice the effort and another seed. Of their 50 lowest barriers, 37 stayed within 0.05 eV. The rest moved by a median of 24%, and three several-fold, mostly as the defect began in another form. At the full cutoff and with opposite finite differences, 12 hops' r²SCAN prefactors moved by 0.08 of a decade (root mean square; 20%), but the harmonic approximation itself wasn't tested. Converged again in cells eight times as large, in r²SCAN at the lower cutoff, 61 barriers moved by 0.10 eV (root mean square; 12% of their mean), and most where the defect rearranges the film widely. Nine more had saddles whose filled level lay over r²SCAN's conduction edge or within 0.3 eV of it, and at least four of those ionised. Even with their electrons kept at the defect, the nine fell by 25% on average (17% in HSE06 at those structures), and two by over 75%.", "lab_check": "Nothing that this method gives for defects in this film has been checked against measurements. Against six measured amorphous oxides with Sn or Mg, HSE06's gaps were on average 31% too narrow, and HISS's and DD-PBE0's 12 and 15% off (root mean squares). What follows is of the same method in oxides of In, Ga and Zn alone. We found no measured barrier or rate that is known to be this defect's, so these values are unchecked. Models of films' anneals and transistors' drift that were built on like calculations have missed their tests against measurements.", "cell": {"atoms": "In30 Hf10 Zn20 O85", "side_Å": 12.21, "film's_density_g/cm³": 7.16}, "site": "cell 5, site 66 (In2Zn2), an O that was chosen at random, apart from its cell's others", "charges": [{"charge": "+1", "start": {"vacant_O_site_in_the_perfect_film": {"its_metals_(and_how_many_O_each_has)": "Zn at 1.93 Å (4 O), Zn at 1.98 Å (5 O), In at 2.10 Å (5 O), In at 2.12 Å (6 O)", "Bader_charge_e": -1.28, "electron's_potential_energy_over_the_mean_at_O_eV": -0.48}, "hydrogen_is": "H on metal", "hydrogen": [{"nearest_O_Å": 2.386, "its_metals": "Zn at 1.85 Å (4 O), In at 1.87 Å (4 O), In at 2.17 Å (5 O)", "Bader_charge_e": -0.47}]}, "search": "50 relaxations at neighbouring places, 35 NEBs and 44 saddles", "hops": [{"hop": "H moves among the metals", "saddles_on_the_way": 3, "H_moves_Å": [2.25], "film's_change": {"furthest_move": "Zn by 1.97 Å", "move_over_0.5_Å": "4 Zn and 5 O", "bonds_broken": "1 In–O, 1 Hf–O and 5 Zn–O", "bonds_made": "1 In–O and 6 Zn–O"}, "saddle": {"its_unstable_mode_moves_most": "H", "hydrogen": [{"nearest_O_Å": 2.43, "its_metals": "Zn at 1.63 Å (3 O), In at 1.93 Å (5 O), Zn at 2.17 Å (4 O)", "Bader_charge_e": -0.47}], "atoms_within_3.5_Å_of_the_moving_H_xyz": "H 0.00 0.00 0.00; Zn 1.15 1.15 -0.14; In -0.58 -1.12 1.46; Zn -0.90 -0.73 -1.84; O -1.55 -1.85 -0.28; O 2.14 0.10 -1.40; O -2.06 0.54 1.46; O 1.67 -1.03 1.80; O 0.01 2.42 -1.12; O -2.46 0.56 -1.33; In -1.93 2.12 -0.07; In 2.49 -1.60 -0.28; O 2.65 1.61 1.01", "imaginary_wavenumber_cm⁻¹": 95}, "end": {"hydrogen_is": "H on metal", "hydrogen": [{"nearest_O_Å": 2.351, "its_metals": "Zn at 1.61 Å (3 O), In at 1.90 Å (5 O)", "Bader_charge_e": -0.43}]}, "end_over_the_start_eV": {"r²SCAN": 0.07, "HSE06": 0.08, "DD-PBE0": 0.09, "HISS": 0.07, "HSE06, relaxed": 0.09}, "barrier_eV": {"r²SCAN": 0.41, "HSE06": 0.44, "DD-PBE0": 0.45, "HISS": 0.48, "HSE06, relaxed": 0.45}, "barrier's_range_across_methods": {"eV": 0.07, "percent_of_their_mean": 16}, "zero-point_change_eV": -0.01, "other_saddles_that_slow_it": [{"over_r²SCAN's_highest_eV": {"r²SCAN": -0.02, "HSE06": -0.05, "DD-PBE0": -0.06, "HISS": -0.09}, "imaginary_wavenumber_cm⁻¹": 85, "zero-point_change_eV": 0.0, "prefactor_THz": {"100 °C": 3.9, "250 °C": 4.2, "400 °C": 4.3}}], "rates": {"100 °C": {"prefactor_THz": 15.0, "log10_of_the_rate_per_second": {"r²SCAN": 7.1, "HSE06": 7.0, "DD-PBE0": 6.9, "HISS": 6.6, "HSE06, relaxed": 6.9}, "range_in_decades": 0.5, "H's_rate_over_D's": 0.9}, "250 °C": {"prefactor_THz": 18.0, "log10_of_the_rate_per_second": {"r²SCAN": 8.7, "HSE06": 8.6, "DD-PBE0": 8.6, "HISS": 8.4, "HSE06, relaxed": 8.6}, "range_in_decades": 0.3, "H's_rate_over_D's": 1.0}, "400 °C": {"prefactor_THz": 19.0, "log10_of_the_rate_per_second": {"r²SCAN": 9.6, "HSE06": 9.5, "DD-PBE0": 9.5, "HISS": 9.4, "HSE06, relaxed": 9.5}, "range_in_decades": 0.2, "H's_rate_over_D's": 1.0}}, "notes": ["Its rates, and H's over D's (in r²SCAN), count the other saddle given too, while the barrier and the prefactor beside them are those of r²SCAN's highest alone. A height over it is from single points at both saddles, as the search left them, with spin tested only at a narrow gap. Relaxed HSE06 takes HSE06's."]}, {"hop": "from H on metal to a hydroxyl", "saddles_on_the_way": 3, "H_moves_Å": [4.0], "film's_change": {"furthest_move": "Zn by 2.01 Å", "move_over_0.5_Å": "2 Zn and 1 O", "bonds_broken": "3 Zn–O", "bonds_made": "3 Zn–O"}, "saddle": {"its_unstable_mode_moves_most": "H", "hydrogen": [{"nearest_O_Å": 1.519, "its_metals": "Zn at 1.81 Å (3 O), In at 2.18 Å (5 O)", "Bader_charge_e": -0.02}], "atoms_within_3.5_Å_of_the_moving_H_xyz": "H 0.00 0.00 0.00; O -0.32 0.58 1.37; Zn 0.76 -0.02 -1.64; In -0.67 -2.05 -0.37; O -2.44 -0.52 -0.40; O 2.51 0.54 -0.72; O 1.62 -2.22 -0.01; Hf -2.27 -0.19 1.64; Zn -0.72 2.78 1.14; In -2.18 1.08 -1.92; O -0.22 1.23 -2.92; O -1.73 -2.24 1.69; Hf 3.11 -0.97 0.68; O -1.83 2.72 -0.66; In 1.04 1.13 3.02", "imaginary_wavenumber_cm⁻¹": 1167}, "end": {"hydrogen_is": "a hydroxyl", "hydrogen": [{"nearest_O_Å": 0.99, "next_O_Å": 1.72, "between_those_O_Å": 2.68, "nearest_O's_metals": "Hf at 2.18 Å (6 O), In at 2.18 Å (6 O), Zn at 2.38 Å (6 O)", "Bader_charge_e": 0.61}], "trapped_electrons": {"of_the_highest_filled_level": "Zn with 3 O has 13% (and gains 0.38 e), In with 4 O has 13% (and gains 0.49 e), In with 5 O has 9% (and gains 0.35 e)", "closest_of_those_metals": "Zn–In at 2.69 Å, against 2.91 in the perfect film"}}, "end_over_the_start_eV": {"r²SCAN": -0.59, "HSE06": -0.64, "DD-PBE0": -0.63, "HISS": -0.49, "HSE06, relaxed": -0.66}, "barrier_eV": {"r²SCAN": 1.11, "HSE06": 1.25, "DD-PBE0": 1.26, "HISS": 1.59, "HSE06, relaxed": 1.25}, "barrier's_range_across_methods": {"eV": 0.48, "percent_of_their_mean": 37}, "zero-point_change_eV": -0.12, "rates": {"100 °C": {"prefactor_THz": 3100.0, "log10_of_the_rate_per_second": {"r²SCAN": 0.5, "HSE06": -1.3, "DD-PBE0": -1.5, "HISS": -6.0, "HSE06, relaxed": -1.4}, "range_in_decades": 6.5, "H's_rate_over_D's": 3.2}, "250 °C": {"prefactor_THz": 1000.0, "log10_of_the_rate_per_second": {"r²SCAN": 4.3, "HSE06": 3.0, "DD-PBE0": 2.9, "HISS": -0.3, "HSE06, relaxed": 3.0}, "range_in_decades": 4.6, "H's_rate_over_D's": 2.0}, "400 °C": {"prefactor_THz": 680.0, "log10_of_the_rate_per_second": {"r²SCAN": 6.5, "HSE06": 5.5, "DD-PBE0": 5.4, "HISS": 2.9, "HSE06, relaxed": 5.5}, "range_in_decades": 3.6, "H's_rate_over_D's": 1.7}}}, {"hop": "from H on metal to a hydroxyl", "saddles_on_the_way": 3, "H_moves_Å": [3.8], "film's_change": {"furthest_move": "Zn by 1.96 Å", "move_over_0.5_Å": "1 Zn and 2 O", "bonds_broken": "3 Zn–O", "bonds_made": "2 Zn–O"}, "saddle": {"its_unstable_mode_moves_most": "H", "hydrogen": [{"nearest_O_Å": 1.417, "next_O_Å": 2.57, "between_those_O_Å": 3.0, "nearest_O's_metals": "Hf at 2.03 Å (6 O), Zn at 2.04 Å (4 O), Zn at 2.20 Å (6 O)", "its_metals": "Zn at 1.79 Å (3 O), In at 2.00 Å (4 O), In at 2.37 Å (4 O)", "Bader_charge_e": -0.12}], "atoms_within_3.5_Å_of_the_moving_H_xyz": "H 0.00 0.00 0.00; O 0.67 -0.56 1.12; Zn -0.12 1.34 -1.18; In -1.87 -0.71 0.18; In 1.43 -1.11 -1.53; O 1.51 2.07 -0.06; Hf 2.28 0.65 1.35; O -1.11 -2.50 0.75; O 1.27 0.79 -2.50; Zn -0.56 -0.92 2.71; O 3.00 -0.41 -0.33; Zn 0.76 -2.75 1.22; O -3.15 1.04 0.26; O 1.38 -3.03 -0.81; O -2.72 -1.35 -1.60; O -1.20 2.30 2.27; O -2.47 -0.69 2.32", "imaginary_wavenumber_cm⁻¹": 1196}, "end": {"hydrogen_is": "a hydroxyl", "hydrogen": [{"nearest_O_Å": 1.042, "next_O_Å": 1.5, "between_those_O_Å": 2.53, "nearest_O's_metals": "Zn at 2.09 Å (5 O), Hf at 2.13 Å (6 O), In at 2.31 Å (5 O)", "Bader_charge_e": 0.62}], "trapped_electrons": {"of_the_highest_filled_level": "In with 4 O has 13% (and gains 0.50 e), Zn with 3 O has 12% (and gains 0.36 e), In with 5 O has 10% (and gains 0.39 e)", "closest_of_those_metals": "In–Zn at 2.69 Å, against 2.91 in the perfect film"}}, "end_over_the_start_eV": {"r²SCAN": -0.36, "HSE06": -0.42, "DD-PBE0": -0.42, "HISS": -0.29, "HSE06, relaxed": -0.41}, "barrier_eV": {"r²SCAN": 1.19, "HSE06": 1.26, "DD-PBE0": 1.27, "HISS": 1.49, "HSE06, relaxed": 1.27}, "barrier's_range_across_methods": {"eV": 0.3, "percent_of_their_mean": 23}, "zero-point_change_eV": -0.07, "rates": {"100 °C": {"prefactor_THz": 320.0, "log10_of_the_rate_per_second": {"r²SCAN": -1.6, "HSE06": -2.5, "DD-PBE0": -2.7, "HISS": -5.6, "HSE06, relaxed": -2.6}, "range_in_decades": 4.0, "H's_rate_over_D's": 3.1}, "250 °C": {"prefactor_THz": 130.0, "log10_of_the_rate_per_second": {"r²SCAN": 2.6, "HSE06": 2.0, "DD-PBE0": 1.9, "HISS": -0.2, "HSE06, relaxed": 1.9}, "range_in_decades": 2.9, "H's_rate_over_D's": 2.0}, "400 °C": {"prefactor_THz": 95.0, "log10_of_the_rate_per_second": {"r²SCAN": 5.1, "HSE06": 4.5, "DD-PBE0": 4.4, "HISS": 2.8, "HSE06, relaxed": 4.5}, "range_in_decades": 2.2, "H's_rate_over_D's": 1.7}}}]}], "note_on_the_runs": "A run of rough relaxations has up to four, with the time of all and the steps of the longest.", "run_times": ["rough r²SCAN relaxations of a search, in our DFT code, 18 runs (145 atoms): 380 to 918 s each on 4 vCPUs (AMD EPYC, Intel Xeon).", "rough r²SCAN bands, with their saddles and descents, in our DFT code, 35 runs (145 atoms): 296 to 4,627 s each on 4 vCPUs (AMD EPYC, Intel Xeon).", "r²SCAN saddle search and single point, in our DFT code, 3 runs (145 atoms): 309 to 926 s each on 8 vCPUs (AMD EPYC, Intel Xeon).", "single points in HSE06, DD-PBE0, HISS, with the search for lower states, in our DFT code, 6 runs (145 atoms): 42 to 48 s each on one H100.", "HSE06 saddle search and single point, in our DFT code, 3 runs (145 atoms): 29 to 31 s each on one H100.", "r²SCAN relaxation and single point, in our DFT code, 3 runs (145 atoms): 256 to 860 s each on 8 vCPUs (AMD EPYC, Intel Xeon).", "HSE06 relaxation and single point, in our DFT code, 3 runs (145 atoms): 22 to 32 s each on one H100.", "the whole cell's rough r²SCAN force constants, by finite differences, in our DFT code, 5 runs (145 atoms): 142 to 173 s each on one H100.", "single points in r²SCAN, HSE06, DD-PBE0, HISS, with the search for lower states, in our DFT code, 2 runs (145 atoms): 56 to 57 s each on one H100."]}